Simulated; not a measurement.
{"series": "The wires of ZrN (rock salt) along [100]", "what_changes": "the diameter, and with it the cross-section's shape and any surplus element", "about": "These values are gathered from the members' own records, and the series may have further members that aren't given here. A pair of members is compared in the methods that have both. The methods disagree on it if two put it in opposite orders, each by more than any stated margin, and it's otherwise too close to tell if one is within that margin. Signs are counted likewise. A percentage is null where the mean size is within the margin. Agreement between methods doesn't show that they're right.", "quantities": [{"quantity": "the ballistic conductance per area along [100], in 1/(fΩ m²)", "methods_and_checks": ["Plane-wave DFT in VASP, for perfect, free-standing cuts through the crystal, relaxed in r²SCAN in their shortest repeat, and scaled to each other method's lattice. PBEsol+SOC has spin–orbit coupling. Sizes are nominal. The ballistic conductance counts the open channels at 300 K, and isn't a resistivity. It hasn't been checked against measurements."], "members": [{"member": "0.45 nm, of Zr3N3", "note": "It has moments in r²SCAN, unlike the bulk in these runs. r²SCAN tends to overestimate a metal's moments, so they may be too large or spurious. Only r²SCAN's and PBEsol's values are of a state with spin, as the other methods' final runs have none, which is part of their spread. In r²SCAN two starts ended in different states of the spins, and this is the lowest that we found. PBEsol's state has some spin, which PBEsol+SOC leaves out, so their difference needn't have the size, or even the sign, of spin–orbit coupling's own effect. In PBEsol two starts ended in different states of the spins. ", "r²SCAN": 0.717, "PBEsol": 0.697, "RPBE": 0.715, "PBEsol+SOC": 0.72}, {"member": "0.63 nm, of Zr6N6", "r²SCAN": 0.983, "PBEsol": 0.997, "RPBE": 0.969, "PBEsol+SOC": 0.996}, {"member": "0.78 nm, of Zr9N9", "r²SCAN": 0.901, "PBEsol": 1.06, "RPBE": 1.08, "PBEsol+SOC": 1.06}, {"member": "1.03 nm, of Zr16N16", "r²SCAN": 0.843, "PBEsol": 0.979, "RPBE": 0.928, "PBEsol+SOC": 0.977}], "agreement": {"margin": 0.03, "all methods": {"on_each_member's_sign": {"agree": 4, "disagree": 0}, "on_each_pair's_order": {"agree": 4, "disagree": 1, "too_close_to_tell": 1}}, "PBEsol against r²SCAN": {"on_each_member's_sign": {"agree": 4, "disagree": 0}, "on_each_pair's_order": {"agree": 4, "disagree": 1, "too_close_to_tell": 1}, "mean_difference": 0.0723, "mean_absolute_difference_as_percent_of_the_mean_size": 9.6, "mean_absolute_difference_in_changes_between_members_as_percent_of_their_mean_size": 77.0}, "RPBE against r²SCAN": {"on_each_member's_sign": {"agree": 4, "disagree": 0}, "on_each_pair's_order": {"agree": 5, "disagree": 1}, "mean_difference": 0.062, "mean_absolute_difference_as_percent_of_the_mean_size": 8.1, "mean_absolute_difference_in_changes_between_members_as_percent_of_their_mean_size": 77.8}, "PBEsol+SOC against r²SCAN": {"on_each_member's_sign": {"agree": 4, "disagree": 0}, "on_each_pair's_order": {"agree": 4, "disagree": 1, "too_close_to_tell": 1}, "mean_difference": 0.0773, "mean_absolute_difference_as_percent_of_the_mean_size": 9.0, "mean_absolute_difference_in_changes_between_members_as_percent_of_their_mean_size": 68.8}}}, {"quantity": "the excess energy over the bulk and any surplus element, for the nominal surface, in J/m²", "methods_and_checks": ["Plane-wave DFT in VASP, for perfect, free-standing cuts through the crystal, relaxed in r²SCAN in their shortest repeat, and scaled to each other method's lattice. PBEsol+SOC has spin–orbit coupling. Sizes are nominal. The ballistic conductance counts the open channels at 300 K, and isn't a resistivity. It hasn't been checked against measurements."], "members": [{"member": "0.45 nm, of Zr3N3", "note": "It has moments in r²SCAN, unlike the bulk in these runs. r²SCAN tends to overestimate a metal's moments, so they may be too large or spurious. Only r²SCAN's and PBEsol's values are of a state with spin, as the other methods' final runs have none, which is part of their spread. In r²SCAN two starts ended in different states of the spins, and this is the lowest that we found. PBEsol's state has some spin, which PBEsol+SOC leaves out, so their difference needn't have the size, or even the sign, of spin–orbit coupling's own effect. In PBEsol two starts ended in different states of the spins. ", "r²SCAN": 2.41, "PBEsol": 2.56, "RPBE": 1.95}, {"member": "0.63 nm, of Zr6N6", "r²SCAN": 2.01, "PBEsol": 2.08, "RPBE": 1.56}, {"member": "0.78 nm, of Zr9N9", "r²SCAN": 1.99, "PBEsol": 2.04, "RPBE": 1.54}, {"member": "1.03 nm, of Zr16N16", "r²SCAN": 1.93, "PBEsol": 1.99, "RPBE": 1.49}], "agreement": {"margin": 0.03, "all methods": {"on_each_member's_sign": {"agree": 4, "disagree": 0}, "on_each_pair's_order": {"agree": 5, "disagree": 0, "too_close_to_tell": 1}}, "PBEsol against r²SCAN": {"on_each_member's_sign": {"agree": 4, "disagree": 0}, "on_each_pair's_order": {"agree": 5, "disagree": 0, "too_close_to_tell": 1}, "mean_difference": 0.0825, "mean_absolute_difference_as_percent_of_the_mean_size": 4.0, "mean_absolute_difference_in_changes_between_members_as_percent_of_their_mean_size": 21.2}, "RPBE against r²SCAN": {"on_each_member's_sign": {"agree": 4, "disagree": 0}, "on_each_pair's_order": {"agree": 5, "disagree": 0, "too_close_to_tell": 1}, "mean_difference": -0.45, "mean_absolute_difference_as_percent_of_the_mean_size": 21.6, "mean_absolute_difference_in_changes_between_members_as_percent_of_their_mean_size": 4.1}}}]}